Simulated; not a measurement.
{"formula": "Ca2NAt", "space_group": "P6_3/mmc", "property": "effective masses", "method": {"name": "r²SCAN without spin–orbit coupling or phonons, as the bare bands' conductivity masses, averaged over each edge's carriers at 300 K", "program": "The DFT code and BoltzTraP2 26.3.1"}, "notes": ["A carrier's mass is the harmonic mean over directions.", "The distance to the next band is the least at one k-point, among the states within 0.1 eV of the edge.", "Spin–orbit coupling on its heavy atoms can change the masses markedly.", "Spin–orbit coupling splits a degenerate valence top, and can make the holes' density-of-states mass lighter.", "The remaining notes are on the crystal's structure and ground state.", "Nearly all the compounds of At from which the hull is built are copies of like elements' compounds, so a missing competing phase is likelier than usual.", "Spin–orbit coupling, left out unless a result names it, is strong in At. In our r²SCAN tests it raised four astatides' formation energies by 0.2 eV per At atom, lowered KAtF₄'s by as much, and narrowed the astatides' gaps by up to 0.9 eV.", "The gap in r²SCAN is typically 20 to 30% too narrow, by our tests.", "With spin–orbit coupling a gap in r²SCAN is usually too narrow, so it needn't be nearer the real one than the gap without."], "caution": "Some of these results are doubtful; see the notes after them.", "values": {"electron_mass_mₑ": 0.26, "electron_masses_by_direction_mₑ": {"in the ab plane": 0.32, "along c": 0.2}, "electron_density_of_states_mass_mₑ": 0.26, "effective_density_of_conduction_states_at_300_K_per_cm3": 3.4e+18, "conduction_bottom_at": "Γ", "distance_to_the_next_conduction_band_eV": 1.64, "hole_mass_mₑ": 0.7, "hole_masses_by_direction_mₑ": {"in the ab plane": 0.55, "along c": 1.4}, "hole_density_of_states_mass_mₑ": 1.2, "effective_density_of_valence_states_at_300_K_per_cm3": 3.2e+19, "valence_top_at": "Γ", "distance_to_the_next_valence_band_eV": 0.0}, "structure": {"cell": {"a": 3.852, "c": 14.843}, "sites": [["Ca", "4f", "1/3", "2/3", 0.5797], ["N", "2a", 0, 0, 0], ["At", "2c", "1/3", "2/3", 0.25]], "relaxed_in": "r²SCAN", "starting_structure": "a guess, made by putting other elements into another crystal's structure, with its cell estimated from like compounds, by learned potentials and a fit to DFT's volumes"}, "ground_state": {"method": "r²SCAN", "program": "dft", "energy_above_hull_meV_per_atom": 0, "magnetic_order": "none"}, "notes_on_the_results": {"notes": ["Two bands meet at the valence top, to within 5 meV.", "The remaining notes are on the crystal's structure and ground state.", "An estimate puts this formula's other structure higher. It rests on a stored DFT result in the DFT code's r²SCAN."], "on_the_method": {"known_error": "Spin–orbit coupling takes much of this crystal's gap, so these masses can be far off, which our tests don't cover."}}, "run_times": {"this_property": ["r²SCAN single point with band energies, 4 runs (8 atoms, 72 k-points): from 16 s (bands at 32 k-points) to 29 s (bands at 97 k-points) on 4 vCPUs (Intel Xeon), summing to 99 s.", "r²SCAN single point with band energies, 2 runs (8 atoms, 72 k-points, bands at 320 k-points): 12 to 16 s each on 16 vCPUs (Intel Xeon).", "BoltzTraP2, band interpolation and Boltzmann transport (8 atoms, 6 bands, 255 irreducible k-points): 16 s on 4 vCPUs (AMD EPYC).", "Together these used 15 vCPU-minutes."]}}